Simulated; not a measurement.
{"formula": "MgHf4Te8", "space_group": "R-3m", "property": "orbital make-up of the electronic states", "method": {"name": "r²SCAN+rVV10, with Löwdin's projections of the states", "program": "our DFT code", "known_error": "In our tests on 61 crystals, our DFT code and VASP agreed within 0.05 eV on a centre and 1 point on a share nine times in ten, but another choice of orbitals often changes a share by 10 to 60% of itself, and typically moves a centre by 0.1 eV, or by 0.3 for an early metal's d and 0.7 for a metal's p."}, "notes": ["Our DFT code projects the states on free atoms' orbitals, made orthogonal by Löwdin's method, and our own script averages over energy, so counts and shares are approximate.", "A shell's centre is the mean energy of the middle 80% of its filled states, over all its element's atoms, and its marks are the means around their 10% and 90% points. Its count includes its share of the bonds, so a formally empty shell has one too.", "Energies are from the Fermi level, and states are counted down to −17 eV. A shell may have gaps between its marks, so its centre is a mean and needn't be a level. Weight in a distant band can pull a mark far out, and the centre too.", "Densities of states are of both spins, and are converged to about 5%, except beside narrow peaks and in dips. Those at the Fermi level are averaged over about 0.1 eV, so beside a steep edge they take in its tail.", "The rest of the states lies in shells that aren't named, such as most elements' outer s, or in no orbital, as between the atoms. Most metals' empty p shells aren't projected on, so their neighbours' counts and shares take in part of that weight.", "These states are calculated without spin–orbit coupling, which would split Hf 5d and Te 5p."], "structure": {"cell": {"a": 7.922, "c": 21.14}, "sites": [["Mg", "3a", 0, 0, 0], ["Hf", "3b", 0, 0, 0.5], ["Hf", "9d", 0.5, 0, 0.5], ["Te", "6c", 0, 0, 0.2496], ["Te", "18h", 0.1649, 0.8351, 0.5837]], "relaxed_in": "r²SCAN+rVV10", "starting_structure": "a guess, made by putting other elements into a structure that a learned potential had relaxed, and scaling its cell"}, "values": {"filled_shells": {"Hf 5d": {"electrons_per_atom": 2.9, "centre_eV": null, "lower_mark_eV": null, "upper_mark_eV": -0.6}, "Te 5s": {"electrons_per_atom": 1.8, "centre_eV": -11.83, "lower_mark_eV": -12.6, "upper_mark_eV": -9.0}, "Te 5p": {"electrons_per_atom": 4.5, "centre_eV": -3.44, "lower_mark_eV": -5.3, "upper_mark_eV": -1.8}}, "states_at_the_fermi_level_per_eV_per_atom": 0.38, "mean_states_per_eV_per_atom_in_ranges_from_the_fermi_level": {"−1.5 to 0 eV": 0.21, "−0.3 to 0 eV": 0.35, "0 to 0.3 eV": 0.45, "0 to 1.5 eV": 0.56}, "shares_at_the_fermi_level_percent": {"Hf 5d": 74, "Te 5p": 15, "Te 5s": 1, "the rest": 9}, "states_at_the_fermi_level_per_eV_per_atom_of_its_element": {"Hf 5d": 0.91, "Te 5s": 0.007, "Te 5p": 0.092}}, "ground_state": {"method": "r²SCAN+rVV10", "program": "our DFT code", "energy_above_hull_meV_per_atom": 36, "magnetic_order": "none"}, "notes_on_the_results": {"notes": ["Part of Hf 5d lies far down, among the s bands, which pull its lower mark down to −9.0 eV, and can pull its centre too, which comes out at −3.40 eV, so neither is given as a value.", "Within 1.5 eV of the Fermi level the density of states, per eV and atom and averaged over about 0.1 eV, is highest (0.72) at +1.15 eV. Within 1.5 eV of the Fermi level it is lowest (0.098) at −0.80 eV."]}, "run_times": {"this_property": ["Our DFT code, r²SCAN+rVV10 single point with density of states (13 atoms, 6×6×6 k-mesh, 10×10×10 k-mesh for the density of states): 72 s on 16 vCPUs (Intel Xeon)."]}}